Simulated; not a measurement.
{"property": "how strain changes a point defect's energies", "host": "silicon", "formula": "Si", "defect": "Te on a site of Si paired with an interstitial F", "symbol": "Te_Si–F_i", "method": "Plane-wave PAW DFT, in a supercell of 256 sites with one k-point away from Γ, Gaussian smearing of 0.01 eV and no symmetry, at 0 K and without vibrations, dispersion or spin–orbit coupling. Each charge starts from its own lowest site, structure and spin, which a search of many sites, rebonded shapes and random moves had found in r²SCAN and HSE06, without strain and with an older build. HSE06 relaxed the atoms to 0.005 eV/Å without strain, and to 0.01 at each strain of the series. DD-r²SCAN and r²SCAN each moved the atoms again, without strain. Each method has its own lattice and elastic constants, and its cutoff's middle is 510 eV in HSE06, 570 eV in DD-r²SCAN and 570 eV in r²SCAN. DD-r²SCAN is a dielectric-dependent global hybrid on r²SCAN, whose 8.5% of exact exchange is the inverse of r²SCAN's optical permittivity. G₀W₀ gives only the slope of the host's gap, on r²SCAN's orbitals and lattice and among 6×6×6 k-points, and warned that its gap or screening isn't converged. Each relaxed cell was searched for lower electronic states, with an open shell's net spin held. A strained one starts from the unstrained structure and magnetic order, so another form may come lower under strain. Dipoles come from the stress less the perfect supercell's, averaged over the defect's own symmetry. Charged formation energies have Kumagai and Oba's correction, with r²SCAN's static permittivity and its slope in the strain. Their dipoles take the band edge's own slope, in place of the program's estimated offset.", "known_error": "Against measurements, and as a share of their mean size, HSE06 missed the volumes of 12 dopants in Si, Ge, GaAs and diamond by 20% on average, the pressure shifts of 16 levels in Si, Ge, GaAs and InP by 19%, and the traceless dipoles of 6 defects in Si and diamond by 26%, with every clear sign right. Most of those levels' shifts are largely the band's own. No other host was checked, and so no oxide or nitride.", "definitions": "Strain and stress are positive in tension. The conventional cell's a lies along x and its b in the plane of x and y, and tensors are listed as xx, yy, zz, yz, xz and xy. The elastic dipole is minus the formation energy's slope in the strain, with the atoms' chemical potentials fixed. The relaxation volume is that energy's slope in the pressure, where 1 Å³ is 6.24 meV/GPa. It's the crystal's change of volume at a fixed number of sites. An atom's listed neighbours are only its nearest, and may leave out bonds that are over about a tenth longer. A charged defect's values depend on where its electrons go, and have the Fermi level tied to the valence band's top unless they name the conduction band. Where a strain splits either edge, dipoles and slopes take its mean, while the series takes the highest valence state and the lowest conduction one. Under biaxial strain the crystal is a film on the named plane with a free face, and under uniaxial stress a bar along the named direction with free sides, both by linear elasticity. Slopes are for the printed orientation under each equivalent plane or direction. The series takes at each sign the one that lowers the energy most, as if the defect could turn. Each charge is oriented and turned by itself, so the difference of two charges' printed slopes needn't be a level's.", "notes": ["In HSE06 the charge 0 has a carrier that is only weakly bound, and spreads over many atoms. Its dipole's shape and axis may follow the supercell and its k-point, so those, its slopes and its series away from pure pressure are unreliable in every method."], "host_crystal": {"space_group": "Fd-3m", "a_b_c_Å": {"HSE06": [5.439, 5.439, 5.439], "DD-r²SCAN": [5.438, 5.438, 5.438], "r²SCAN": [5.444, 5.444, 5.444]}, "volume_per_atom_Å3": {"HSE06": 20.11, "DD-r²SCAN": 20.1, "r²SCAN": 20.17}, "bulk_modulus_GPa": {"HSE06": 98, "DD-r²SCAN": 99, "r²SCAN": 97}, "elastic_constants_in_HSE06_GPa": {"C11": 169, "C12": 63, "C44": 81}, "band_gap_eV": {"HSE06": 1.14, "DD-r²SCAN": 1.13, "r²SCAN": 0.77}, "gap_under_pressure_meV_per_GPa": {"HSE06": -17.8, "DD-r²SCAN": -17.0, "r²SCAN": -17.7, "G₀W₀": -15.4}, "dipole_to_add_per_unit_charge_for_the_conduction_band_in_HSE06_eV": [-1.7, -1.7, -1.7, 0.0, 0.0, 0.0]}, "states": [{"charge": 1, "net_spin_μB": 0, "structure_in_HSE06": {"point_group_within_0.04_Å": "3m", "in_words": "One F lies between the sites, with 1 Si at 1.70 Å. One Te has 3 Si at 2.59 Å and 1 Si at 2.89 Å, and lies on a site of Si, which in the perfect crystal has 4 neighbours at a mean 2.35 Å. The host's other largest moves are Si by 0.59 Å.", "nearest_atoms_Å": ["Te 1.32 1.32 -1.32", "F -1.32 -1.32 1.32", "Si -0.34 -0.34 0.34", "Si 2.85 2.85 0.11", "Si 2.85 -0.11 -2.85", "Si -0.11 2.85 -2.85"]}, "Bader_charges_and_volumes_in_HSE06": "F -0.96 e and 10.1 Å³; Te -0.70 e and 34.0 Å³", "elastic_dipole_eV": {"HSE06": [13.2, 13.2, 13.2, -0.3, -0.3, 0.3], "DD-r²SCAN": [13.5, 13.5, 13.5, -0.3, -0.3, 0.3], "r²SCAN": [13.4, 13.4, 13.4, -0.3, -0.3, 0.3]}, "relaxation_volume_Å3": {"HSE06": 21.5, "DD-r²SCAN": 21.9, "r²SCAN": 22.3}, "relaxation_volume_with_the_Fermi_level_at_the_conduction_band_Å3": {"HSE06": 18.7, "DD-r²SCAN": 19.2, "r²SCAN": 19.4}, "slopes_of_the_formation_energy": {"meV_per_%_of_biaxial_strain": {"(0 0 1), (0 1 0), (1 0 0)": {"HSE06": -166, "DD-r²SCAN": -171, "r²SCAN": -170}}, "meV_per_%_of_strain_under_uniaxial_stress": {"[1 1 0], [1 0 -1], [0 1 -1]": {"HSE06": -81, "DD-r²SCAN": -84, "r²SCAN": -83}, "[1 -1 0], [0 1 1], [1 0 1]": {"HSE06": -74, "DD-r²SCAN": -77, "r²SCAN": -77}}}}, {"charge": 0, "net_spin_μB": 1, "structure_in_HSE06": {"point_group_within_0.04_Å": "3m", "in_words": "One F lies between the sites, with 1 Si at 1.71 Å. One Te has 3 Si at 2.61 Å and 1 Si at 2.90 Å, and lies on a site of Si, which in the perfect crystal has 4 neighbours at a mean 2.35 Å. The host's other largest moves are Si by 0.55 Å.", "nearest_atoms_Å": ["F -1.33 -1.33 1.33", "Te 1.33 1.33 -1.33", "Si -0.34 -0.34 0.34", "Si -0.17 2.84 -2.84", "Si 2.84 2.84 0.17", "Si 2.84 -0.17 -2.84"]}, "Bader_charges_and_volumes_in_HSE06": "F -0.96 e and 10.1 Å³; Te -0.63 e and 33.9 Å³", "elastic_dipole_eV": {"HSE06": [12.0, 12.0, 12.0, 1.2, 1.2, -1.2], "DD-r²SCAN": [12.4, 12.4, 12.4, 1.3, 1.3, -1.3], "r²SCAN": [12.3, 12.3, 12.3, 1.3, 1.3, -1.3]}, "relaxation_volume_Å3": {"HSE06": 19.6, "DD-r²SCAN": 20.1, "r²SCAN": 20.4}, "slopes_of_the_formation_energy": {"meV_per_%_of_biaxial_strain": {"(0 0 1), (0 1 0), (1 0 0)": {"HSE06": -151, "DD-r²SCAN": -158, "r²SCAN": -156}}, "meV_per_%_of_strain_under_uniaxial_stress": {"[1 1 0], [1 0 -1], [0 1 -1]": {"HSE06": -57, "DD-r²SCAN": -60, "r²SCAN": -60}, "[1 -1 0], [0 1 1], [1 0 1]": {"HSE06": -84, "DD-r²SCAN": -88, "r²SCAN": -86}}}}], "levels": [{"transition": "(+1/0)", "notes": ["In HSE06 and r²SCAN it lies outside the gap."], "above_the_valence_band_eV": {"HSE06": 1.15, "DD-r²SCAN": 1.07, "r²SCAN": 0.81}, "growth_of_its_distance_from_the_valence_band_meV_per_GPa": {"HSE06": -12, "DD-r²SCAN": -11, "r²SCAN": -12}, "growth_of_its_distance_from_the_conduction_band_meV_per_GPa": {"HSE06": -6, "DD-r²SCAN": -6, "r²SCAN": -6}}], "agreement_of_the_methods": "Each of the defect's volumes and slopes has 3 methods. Of the 11 that aren't close to zero, they agree on every sign, and their range is a median 4% of the largest size. They agree on the order of the charges' volumes.", "series_in_HSE06": {"hydrostatic_pressure": {"volume_change_%": [-1.5, 0.0, 1.5], "pressure_GPa": [1.52, 0.0, -1.42], "band_gap_eV": [1.109, 1.136, 1.162], "charge_+1": {"change_in_formation_energy_meV": [200, 0, -195], "the_same_at_the_conduction_band_meV": [173, 0, -169], "mean_distance_from_F_to_its_1_nearest_Si_Å": [1.697, 1.695, 1.693], "mean_distance_from_Te_to_its_4_nearest_Si_Å": [2.649, 2.666, 2.682]}, "charge_0": {"change_in_formation_energy_meV": [182, 0, -178], "mean_distance_from_F_to_its_1_nearest_Si_Å": [1.709, 1.707, 1.705], "mean_distance_from_Te_to_its_4_nearest_Si_Å": [2.667, 2.684, 2.702]}, "(+1/0)_above_the_valence_band_eV": [1.128, 1.147, 1.164], "notes": ["At -1.5%, 0 and +1.5%, (+1/0) lies in the conduction band, so the charge 0 isn't stable in the gap there, though the supercell holds it."]}, "biaxial_strain_on_(0 0 1)_unless_another_is_named": {"strain_%": [-2.0, -1.0, 0.0, 1.0, 2.0], "stress_GPa": [-3.92, -1.9, 0.0, 1.8, 3.49], "volume_change_per_unit_strain": 1.26, "band_gap_eV": [0.89, 1.015, 1.136, 0.965, 0.8], "rise_of_the_valence_top_beyond_its_mean_slope_meV": [97, 46, 0, 86, 169], "what_spin–orbit_coupling_would_add_to_that_rise_meV": [0, 0, 0, -14, -15], "charge_+1": {"change_in_formation_energy_meV": [430, 212, 0, -80, -161], "the_same_at_the_conduction_band_meV": [184, 91, 0, -251, -497], "mean_distance_from_F_to_its_1_nearest_Si_Å": [1.698, 1.697, 1.695, 1.694, 1.692], "mean_distance_from_Te_to_its_4_nearest_Si_Å": [2.639, 2.652, 2.666, 2.68, 2.694]}, "charge_0": {"change_in_formation_energy_meV": [250, 134, 0, -176, -388], "mean_distance_from_F_to_its_1_nearest_Si_Å": [1.708, 1.708, 1.707, 1.703, 1.7], "mean_distance_from_Te_to_its_4_nearest_Si_Å": [2.651, 2.668, 2.684, 2.694, 2.703]}, "(+1/0)_above_the_valence_band_eV": [0.967, 1.068, 1.147, 1.05, 0.919], "notes": ["At -2%, -1%, 0, +1% and +2%, (+1/0) lies in the conduction band, so the charge 0 isn't stable in the gap there, though the supercell holds it."]}, "uniaxial_stress_along_[1 1 0]_unless_another_is_named": {"strain_%": [-1.0, 0.0, 1.0], "stress_GPa": [-1.76, 0.0, 1.7], "volume_change_per_unit_strain": 0.59, "band_gap_eV": [1.027, 1.136, 1.048], "rise_of_the_valence_top_beyond_its_mean_slope_meV": [74, 0, 40], "what_spin–orbit_coupling_would_add_to_that_rise_meV": [-13, 0, -5], "charge_+1": {"direction": ["[1 -1 0]", null, "[1 1 0]"], "change_in_formation_energy_meV": [147, 0, -43], "the_same_at_the_conduction_band_meV": [38, 0, -131], "mean_distance_from_F_to_its_1_nearest_Si_Å": [1.696, 1.695, 1.694], "mean_distance_from_Te_to_its_4_nearest_Si_Å": [2.661, 2.666, 2.674]}, "charge_0": {"direction": ["[1 1 0]", null, "[1 -1 0]"], "change_in_formation_energy_meV": [53, 0, -112], "mean_distance_from_F_to_its_1_nearest_Si_Å": [1.708, 1.707, 1.705], "mean_distance_from_Te_to_its_4_nearest_Si_Å": [2.676, 2.684, 2.684]}, "(+1/0)_above_the_valence_band_eV": [1.053, 1.147, 1.078], "notes": ["At -1%, 0 and +1%, (+1/0) lies in the conduction band, so the charge 0 isn't stable in the gap there, though the supercell holds it."]}}, "run_times": ["HSE06 relaxation and search for lower states of the perfect supercell, in the DFT code (256 atoms): 48 s on one H200.", "HSE06 relaxation and search for lower states, in the DFT code, 2 runs (257 atoms): 58 to 74 s each on one H100.", "HSE06 relaxations and searches for lower states under strain of the perfect supercell, in the DFT code, 4 runs (256 atoms): 83 to 147 s each on one H200.", "HSE06 relaxations and searches for lower states under strain, in the DFT code, 2 runs (257 atoms): 406 to 408 s each on one H100.", "DD-r²SCAN relaxation and search for lower states of the perfect supercell, in the DFT code (256 atoms): 62 s on one H200.", "DD-r²SCAN relaxation and search for lower states, in the DFT code, 2 runs (257 atoms): 73 to 81 s each on one H100.", "r²SCAN relaxation and search for lower states of the perfect supercell, in the DFT code (256 atoms): 229 s on 16 vCPUs (AMD EPYC).", "r²SCAN relaxation and search for lower states, in the DFT code, 2 runs (257 atoms): 185 to 907 s each on 16 vCPUs (AMD EPYC, Intel Xeon)."]}